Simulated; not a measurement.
{"series": "Adsorption of trimethylsilyl compounds, Me3SiX, on TiN(111), with a full layer of O in the places of the next N, and H on one O in three", "what_changes": "the group X", "about": "These values are gathered from the members' own records, and the series may have further members that aren't given here. A pair of members is compared in the methods that have both. The methods disagree on it if two put it in opposite orders, each by more than any stated margin, and it's otherwise too close to tell if one is within that margin. Signs are counted likewise. A percentage is null where the mean size is within the margin. Agreement between methods doesn't show that they're right.", "quantities": [{"quantity": "adsorption energy, in eV", "methods_and_checks": ["Plane-wave PAW DFT, with one adsorbate in a periodic slab's cell. A learned potential proposed the poses, r²SCAN+rVV10 relaxed the best, and the other functionals took its lowest structure, which they relaxed again on metals and left as it was elsewhere, so another form may be lower in them. Each value is for the lowest structure found in which the adsorbate stays whole, counted from the clean slab and the free adsorbate, and is negative for binding. A member that reacted in every start, or in effect in its lowest structure, is missing. Reactions weren't searched for and no barrier was calculated, so a member with no remark on a lower product may be only metastable too. Members can also differ in their cell, as each one's coverage shows, and unlike surfaces in their slab's thickness and in how fully they're ended."], "members": [{"member": "SiHMe3", "note": "1.1 per nm²; no bond to the surface; its class is unchecked against measurements", "r²SCAN+rVV10": -0.51, "rev-vdW-DF2": -0.45, "vdW-DF2": -0.47}, {"member": "SiMe4", "note": "1.1 per nm²; no bond to the surface; its class is unchecked against measurements", "r²SCAN+rVV10": -0.53, "rev-vdW-DF2": -0.46, "vdW-DF2": -0.47}, {"member": "SiMe3Cl", "note": "1.1 per nm²; hydrogen-bonded; its class is unchecked against measurements", "r²SCAN+rVV10": -0.61, "rev-vdW-DF2": -0.56, "vdW-DF2": -0.57}, {"member": "SiMe3(OMe)", "note": "1.1 per nm²; hydrogen-bonded; its class is unchecked against measurements", "r²SCAN+rVV10": -0.9, "rev-vdW-DF2": -0.83, "vdW-DF2": -0.8}, {"member": "SiMe3(OEt)", "note": "1.1 per nm²; hydrogen-bonded; its class is unchecked against measurements", "r²SCAN+rVV10": -1.0, "rev-vdW-DF2": -0.92, "vdW-DF2": -0.89}, {"member": "SiMe3(NMe2)", "note": "1.1 per nm²; hydrogen-bonded; its class is unchecked against measurements", "r²SCAN+rVV10": -1.21, "rev-vdW-DF2": -1.12, "vdW-DF2": -1.01}, {"member": "SiMe3(NEt2)", "note": "1.1 per nm²; hydrogen-bonded; its class is unchecked against measurements", "r²SCAN+rVV10": -1.21, "rev-vdW-DF2": -1.09, "vdW-DF2": -0.97}, {"member": "SiMe3(NC4H8)", "note": "1.1 per nm²; no bond to the surface; the search also met a lower product of a reaction, at -1.43 eV in r²SCAN+rVV10; its class is unchecked against measurements", "r²SCAN+rVV10": -0.76, "rev-vdW-DF2": -0.64, "vdW-DF2": -0.62}, {"member": "SiMe3(NHSiMe3)", "note": "0.6 per nm²; hydrogen-bonded; its class is unchecked against measurements", "r²SCAN+rVV10": -1.04, "rev-vdW-DF2": -0.94, "vdW-DF2": -0.89}], "agreement": {"margin": 0.05, "all methods": {"on_each_member's_sign": {"agree": 9, "disagree": 0}, "on_each_pair's_order": {"agree": 32, "disagree": 0, "too_close_to_tell": 4}}, "rev-vdW-DF2 against r²SCAN+rVV10": {"on_each_member's_sign": {"agree": 9, "disagree": 0}, "on_each_pair's_order": {"agree": 33, "disagree": 0, "too_close_to_tell": 3}, "mean_difference": 0.0844, "mean_absolute_difference_as_percent_of_the_mean_size": 9.8, "mean_absolute_difference_in_changes_between_members_as_percent_of_their_mean_size": 9.1}, "vdW-DF2 against r²SCAN+rVV10": {"on_each_member's_sign": {"agree": 9, "disagree": 0}, "on_each_pair's_order": {"agree": 32, "disagree": 0, "too_close_to_tell": 4}, "mean_difference": 0.12, "mean_absolute_difference_as_percent_of_the_mean_size": 13.9, "mean_absolute_difference_in_changes_between_members_as_percent_of_their_mean_size": 25.3}}}]}